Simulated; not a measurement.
{"material": "Pmc2₁ AlGaN₂(100) [wurtzite (11-20)] on I-42m Cu₂ZnGeS₄(001)", "family": "junctions of semiconductors and insulators", "design": {"substrate": "Cu2ZnGeS4", "film": "AlGaN2", "fit": 1}, "method": "One abrupt interface between two stoichiometric slabs in vacuum, at 0 K, with the film strained to the substrate. Indices are on the axes of each space group's standard setting. Each crystal was relaxed beforehand in r²SCAN+rVV10 in VASP. The learned potential PET-MAD ranked its faces and endings, and with D3 chose the arrangement, and but for magnetic metals and some other magnets set the film's thinning and inner displacements and each slab's far face, which DFT holds as they are. r²SCAN+rVV10 in our DFT code (PAW, 480 eV, dipole correction) relaxed up to 6 Å on each side of the interface, and the same atoms of each slab alone, for up to three pairs of endings. The values are those of the pair with the highest work of separation less the cost of its two cuts, which is the potential's less what the bare slabs gain in DFT. Band edges are those of the unstrained bulk crystals in HSE06, plus any spin–orbit shift from r²SCAN in VASP, lined up by the atoms' potentials in each slab's middle, and followed to the interface along any field there.", "check_against_measurements": {"summary": "The valence offsets were compared with published measurements on 103 pairs, whatever face was measured, and the conduction offsets on 40, many of them derived from measured gaps. They were 0.91 and 0.93 eV off (root mean square). Half of the valence offsets were within 0.38 eV, but 19 missed by over 1 eV, and the worst by 3.9 eV. Sorted afterwards, those with a face that is said to be made neutral by a partly filled plane, or with a warning of a field, did no better than predicting no change, and those with a gap of over 6 eV were about 1.2 eV off. The work and the dipole are unchecked. About a fifth of the library was added after this comparison: most of its magnets, ordered alloys and semimetals, every crystal of over 24 atoms, and those with Pr, Nd or a noble gas.", "properties": {"valence offset": {"bar": "missed, with a mean error in a change of 0.92 eV, against a bar of 0.35 and 1.76 for predicting no change", "least_change_taken_as_resolved": "0.95 eV"}, "conduction offset": {"bar": "missed, with a mean error in a change of 0.70 eV, against a bar of 0.35 and 1.42 for predicting no change", "least_change_taken_as_resolved": "0.95 eV"}}}, "warnings": ["Under this face, AlGaN₂'s ordered cell has planes with unlike shares of Ga and Al, where a random alloy's are alike. So its bare levels and the values belong to this ordering and ending, and needn't be the alloy's.", "AlGaN₂ is a small ordered cell, which stands for a crystal whose mixed atoms are usually disordered. Its gap and band edges may differ from a random one's by a few tenths of an eV.", "Nothing tests how far the two crystals would react in time, or whether this interface could be grown. Other faces, endings or oxygen contents can give very different values."], "caution": "Some of these results are doubtful; see the notes after them.", "substrate": {"formula": "Cu2ZnGeS4", "space_group": "I-42m", "lattice_lengths_A": [5.262, 5.262, 10.58], "face": "(001)", "cells_in_the_ending": 1, "outer_planes_before_relaxing": "Cu, S₂ at 1.3 Å, ZnGe at 2.6 Å (the cut goes through a plane of Cu₂, and leaves it partly filled, with Cu)", "on_the_relaxed_bare_face": "each element's outermost atom lies at a depth of 0.0 Å for Cu, 0.3 Å for S, 1.6 Å for Zn and 1.7 Å for Ge", "hse06_gap_eV": 1.66, "r2scan_rvv10_gap_without_spin_orbit_coupling_eV": 0.8, "spin_orbit_coupling_included": true, "bare_ionisation_energy_eV": 5.42, "bare_electron_affinity_eV": 3.75}, "film": {"formula": "AlGaN2", "space_group": "Pmc2_1", "lattice_lengths_A": [3.141, 5.435, 5.088], "face": "(100)", "cells_in_the_ending": 1, "outer_planes_before_relaxing": "Al₂N₂, Ga₂N₂ at 1.6 Å", "on_the_relaxed_bare_face": "each element's outermost atom lies at a depth of 0.0 Å for N, 0.2 Å for Al and 1.5 Å for Ga", "note": "The lattice lengths are the unstrained crystal's, and the bare levels the strained film's.", "hse06_gap_eV": 4.39, "r2scan_rvv10_gap_without_spin_orbit_coupling_eV": 3.55, "spin_orbit_coupling_included": true, "bare_ionisation_energy_eV": 6.72, "bare_electron_affinity_eV": 2.33}, "fit": "1 cell of AlGaN₂(100) on 1 of Cu₂ZnGeS₄(001), with [010] along [100], in 27.7 Å² and 88 atoms; the film is strained by +3.4% and −3.2% in the plane and +0.4% along its normal", "values": {"valence_offset_eV": -0.81, "conduction_offset_eV": 1.91, "work_of_separation_J_per_m2": 1.37, "shortest_distance_across_A": 1.93, "interface_dipole_eV": 0.49, "alignment": "straddling (type I), with the lower conduction edge in Cu₂ZnGeS₄ and the higher valence edge in Cu₂ZnGeS₄"}, "standard_errors": {}, "definitions": {"valence_offset_eV": "The film's valence edge less the substrate's.", "conduction_offset_eV": "The film's conduction edge less the substrate's.", "work_of_separation_J_per_m2": "The energy to part the interface into two relaxed slabs, with the film still strained.", "shortest_distance_across_A": "The shortest distance between an atom of the substrate and one of the film.", "interface_dipole_eV": "How far joining raises the film's levels against the substrate's, from where a common vacuum level puts them."}, "search": ["the learned potential PET-MAD, with D3's dispersion, relaxed 32 placings of 2 pairs of endings, and has a work of separation of 1.47 J/m² for this one", "Cu₂ZnGeS₄ ends, before relaxing and in one cell of its face, in Cu, S₂ at 1.3 Å, ZnGe at 2.6 Å (the cut goes through a plane of Cu₂, and leaves it partly filled, with Cu)", "AlGaN₂ ends, before relaxing and in one cell of its face, in Al₂N₂, Ga₂N₂ at 1.6 Å", "AlGaN₂'s indices are on its ordered cell's axes, and its (100) is the (11-20) face of its parent wurtzite"], "other_endings": ["in the same DFT with AlGaN₂ ending in Ga₂N₂, Al₂N₂ at 1.6 Å, which ranks 0.09 J/m² behind: valence offset −1.11 eV, conduction offset +1.62 eV, dipole +0.46 eV and work of separation 1.28 J/m², with a bare ionisation energy of 6.98 eV for AlGaN₂ and N–Cu nearest across (its joined cell's furthest atom, of Cu, moved 0.84 Å)"], "bonding": "shortest distance across 1.93 Å (N–Cu, the film's atom first); contacts within 1.17 times their covalent radii and 0.7 Å of both atoms' shortest: N–Cu 3.6 per nm² at 1.93 Å, Al–S 7.2 per nm² at 2.45–2.59 Å", "structure": {"cell_A": [[5.262, 0.0, 0.0], [0.0, 5.262, 0.0], [0.0, 0.0, 57.6]], "symbols": "Cu S S Zn Ge S S Cu Cu S S Zn Ge S S Cu Cu S S Zn Ge S S Cu Cu S S Zn Ge S S Cu Cu S S Zn Ge S S Cu Ga Ga N N Al Al N N Ga Ga N N Al Al N N Ga Ga N N Al Al N N Ga Ga N N Al Al N N Ga Ga N N Al Al N N Ga Ga N N Al Al N N", "substrate_atoms": 40, "positions_from_the_learned_potential_A": [[2.62, 0.0, 7.0], [1.22, 1.54, 7.26], [4.03, 3.74, 7.26], [5.26, 0.0, 8.59], [2.63, 2.63, 8.63], [1.36, 3.93, 9.99], [3.9, 1.35, 9.99], [0.0, 2.63, 11.26], [2.63, 0.0, 11.29], [3.99, 3.99, 12.58], [1.28, 1.28, 12.58], [2.63, 2.63, 13.93], [0.0, 0.0, 13.93], [3.99, 1.28, 15.27], [1.28, 3.99, 15.27], [2.63, 0.0, 16.57], [0.0, 2.63, 16.57], [1.36, 1.36, 17.87], [3.91, 3.91, 17.87], [0.0, 0.0, 19.22], [2.63, 2.63, 19.22], [1.36, 3.91, 20.56], [3.91, 1.36, 20.56], [0.0, 2.63, 21.86], [2.63, 0.0, 21.86], [3.99, 3.99, 23.16], [1.28, 1.28, 23.16], [2.63, 2.63, 24.51], [0.0, 0.0, 24.51], [3.99, 1.28, 25.85], [1.28, 3.99, 25.85], [2.65, 5.24, 27.15], [5.24, 2.65, 27.15], [1.36, 1.36, 28.42], [3.92, 3.91, 28.48], [0.04, 0.06, 29.8], [2.62, 2.6, 29.79], [1.3, 3.85, 31.09], [3.84, 1.31, 31.15], [3.16, 4.56, 32.03], [1.92, 2.12, 50.43], [3.36, 4.75, 50.43], [1.71, 3.94, 50.6], [3.57, 1.31, 50.6], [0.86, 4.61, 49.09], [4.41, 1.98, 49.09], [0.87, 1.27, 49.06], [4.41, 3.9, 49.06], [1.75, 1.99, 47.46], [3.52, 4.63, 47.46], [1.7, 3.98, 47.48], [3.58, 1.35, 47.48], [0.88, 4.62, 45.9], [4.39, 1.99, 45.9], [0.86, 1.27, 45.9], [4.41, 3.91, 45.9], [1.74, 1.99, 44.33], [3.53, 4.63, 44.33], [1.71, 3.98, 44.33], [3.57, 1.36, 44.33], [0.89, 4.62, 42.75], [4.39, 1.99, 42.75], [0.87, 1.27, 42.75], [4.42, 3.92, 42.75], [1.74, 1.99, 41.18], [3.53, 4.63, 41.18], [1.71, 3.98, 41.18], [3.57, 1.36, 41.18], [0.89, 4.62, 39.6], [4.39, 1.99, 39.6], [0.87, 1.27, 39.6], [4.42, 3.92, 39.6], [1.75, 1.99, 38.02], [3.53, 4.63, 38.03], [1.71, 3.98, 38.03], [3.57, 1.35, 38.02], [0.88, 4.62, 36.47], [4.4, 1.99, 36.45], [0.87, 1.28, 36.46], [4.41, 3.91, 36.46], [1.75, 1.97, 34.84], [3.51, 4.64, 34.9], [1.7, 3.96, 34.89], [3.57, 1.36, 34.86], [0.79, 4.71, 33.45], [4.51, 2.05, 33.37], [0.86, 1.24, 33.34], [4.39, 3.9, 33.33]], "relaxed_positions_A": [[2.62, 0.0, 7.0], [1.22, 1.54, 7.26], [4.03, 3.74, 7.26], [5.26, 0.0, 8.59], [2.63, 2.63, 8.63], [1.36, 3.93, 9.99], [3.9, 1.35, 9.99], [0.0, 2.63, 11.26], [2.63, 0.0, 11.29], [3.99, 3.99, 12.58], [1.28, 1.28, 12.58], [2.63, 2.63, 13.93], [0.0, 0.0, 13.93], [3.99, 1.28, 15.27], [1.28, 3.99, 15.27], [2.63, 0.0, 16.57], [0.0, 2.63, 16.57], [1.36, 1.36, 17.87], [3.91, 3.91, 17.87], [0.0, 0.0, 19.22], [2.63, 2.63, 19.22], [1.36, 3.91, 20.56], [3.91, 1.36, 20.56], [0.0, 2.63, 21.86], [2.63, 0.0, 21.86], [3.99, 3.99, 23.16], [1.28, 1.28, 23.16], [2.63, 2.63, 24.51], [0.0, 0.0, 24.51], [3.99, 1.28, 25.85], [1.28, 3.99, 25.85], [2.65, 5.24, 27.15], [5.25, 2.64, 27.15], [1.37, 1.37, 28.41], [3.93, 3.91, 28.46], [0.06, 0.03, 29.79], [2.64, 2.62, 29.79], [1.32, 3.86, 31.1], [3.9, 1.33, 31.13], [3.21, 4.64, 32.01], [1.9, 2.11, 50.47], [3.34, 4.75, 50.48], [1.69, 3.93, 50.65], [3.55, 1.3, 50.65], [0.84, 4.6, 49.13], [4.4, 1.97, 49.13], [0.85, 1.26, 49.11], [4.39, 3.89, 49.11], [1.73, 1.98, 47.5], [3.5, 4.62, 47.51], [1.68, 3.97, 47.53], [3.56, 1.35, 47.53], [0.86, 4.61, 45.95], [4.38, 1.98, 45.95], [0.84, 1.26, 45.95], [4.39, 3.9, 45.95], [1.72, 1.98, 44.38], [3.51, 4.62, 44.38], [1.69, 3.97, 44.38], [3.55, 1.35, 44.38], [0.87, 4.61, 42.8], [4.38, 1.98, 42.8], [0.85, 1.26, 42.8], [4.4, 3.91, 42.8], [1.72, 1.98, 41.22], [3.51, 4.62, 41.22], [1.69, 3.97, 41.22], [3.55, 1.35, 41.22], [0.87, 4.61, 39.65], [4.38, 1.98, 39.65], [0.85, 1.26, 39.65], [4.4, 3.91, 39.65], [1.73, 1.99, 38.07], [3.51, 4.62, 38.07], [1.69, 3.97, 38.07], [3.55, 1.35, 38.07], [0.86, 4.61, 36.51], [4.38, 1.98, 36.49], [0.85, 1.27, 36.5], [4.39, 3.9, 36.5], [1.73, 1.97, 34.88], [3.49, 4.63, 34.93], [1.68, 3.96, 34.93], [3.56, 1.35, 34.9], [0.76, 4.69, 33.49], [4.49, 2.04, 33.4], [0.84, 1.22, 33.37], [4.37, 3.89, 33.36]], "largest_force_eV_per_A": 0.019}, "notes_on_the_results": {"known_limit": "Our DFT code often warns that a k-mesh, which is shifted off Γ, lacks the crystal's symmetry. For 107 bulk crystals with that warning, the HSE06 gaps were within 0.1 eV of VASP's. Its effect on the slabs is untested. ", "warnings": ["Cu₂ZnGeS₄'s bare levels, and so the dipole, are those of its partly filled plane, and may be far from a real surface's. So may the line-up, where the crystals hardly bond."]}, "run_times": ["structure search with the learned potential PET-MAD and D3 (88 atoms): 306 s on 16 vCPUs (AMD EPYC).", "r²SCAN+rVV10 potentials and edges of a bulk crystal in our DFT code, 2 runs (8 atoms): 5 to 7 s each on 16 vCPUs (AMD EPYC).", "HSE06 band edges of a bulk crystal in our DFT code, 2 runs (8 atoms): 7 to 18 s each on 16 vCPUs (AMD EPYC).", "r²SCAN+rVV10 relaxation of a slab in our DFT code, 5 runs (40 to 88 atoms): 33 to 313 s each on 16 vCPUs (AMD EPYC, Intel Xeon).", "r²SCAN+rVV10 single point of a slab in our DFT code, 5 runs (40 to 88 atoms): 15 to 154 s each on 16 vCPUs (AMD EPYC, Intel Xeon)."]}